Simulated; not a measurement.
{"material": "amorphous Al₆₁Si₃₉ oxynitride with 14% N", "family": "silicate, aluminate and oxynitride glasses", "design": {"Al": 61, "Mg": 0, "Sr": 0, "La": 0, "Y": 0, "Sc": 0, "Ta": 0, "Ti": 0, "nitrogen": 14}, "nominal_atomic_percent": {"Al": 23.61, "Si": 15.09, "O": 52.72, "N": 8.58}, "method": "One small cell of this glass, which a learned potential quenched from the melt. r²SCAN in the DFT code relaxed the atoms without spin, in a cell whose volume the potential had set, and HSE06 was run on the result. A gap lies between a cell's highest filled and lowest empty levels at Γ, so tail and defect states count. The formation energy is from the elements' crystals and O₂ and N₂ molecules, with no correction. The quench is many orders of magnitude faster than any real melt's, and the glass has no hydrogen or pores, so a deposited film may be denser or lighter. This composition may crystallise, unmix or lose nitrogen when it is really melted.", "check_against_measurements": "None of these values has been checked against measurements.", "atoms_in_the_cell": {"Al": 19, "N": 7, "O": 42, "Si": 12}, "shows_crystalline_order": false, "formation_energy_ev_per_atom": -2.717, "r2scan_gap_ev": 3.501, "hse06_gap_ev": 4.407, "relaxation": {"converged": true, "steps": 10, "energy_change_ev": -0.096, "largest_force_left_ev_per_angstrom": 0.039}, "structure_from_the_learned_potential": {"cubic_cell_side_angstrom": 9.914, "positions_angstrom": {"Al": [[3.308, 4.524, 8.681], [1.34, 0.77, 9.35], [8.634, 0.727, 4.234], [3.041, 9.726, 6.793], [7.903, 8.59, 9.212], [9.52, 5.985, 3.059], [3.408, 9.354, 3.864], [1.729, 4.328, 1.514], [8.505, 3.57, 4.412], [1.281, 3.027, 4.025], [6.664, 6.728, 0.586], [5.316, 7.138, 7.612], [4.256, 1.728, 8.999], [0.5, 5.612, 9.587], [0.622, 9.173, 2.29], [0.885, 8.197, 4.99], [6.324, 4.128, 8.666], [2.451, 1.143, 1.766], [7.599, 8.621, 2.54]], "N": [[1.433, 7.116, 8.923], [1.445, 0.241, 7.633], [3.836, 7.873, 0.659], [9.073, 8.547, 7.825], [8.862, 0.126, 2.375], [9.769, 5.02, 1.358], [7.593, 4.425, 2.932]], "O": [[2.603, 2.517, 5.017], [4.028, 0.342, 2.209], [7.932, 2.598, 1.161], [5.084, 3.375, 5.767], [7.679, 4.491, 5.641], [9.26, 5.844, 8.315], [3.788, 8.432, 7.861], [6.929, 2.794, 7.79], [0.46, 7.628, 3.29], [5.884, 7.837, 6.135], [5.569, 6.167, 2.003], [9.693, 9.598, 5.362], [4.639, 0.002, 5.033], [1.499, 9.579, 0.835], [2.768, 1.69, 0.024], [5.64, 5.602, 4.569], [7.789, 0.288, 9.797], [3.751, 7.714, 3.326], [6.594, 0.321, 6.753], [3.98, 6.159, 8.629], [0.097, 1.697, 0.209], [0.275, 4.613, 4.052], [4.716, 3.483, 9.17], [1.812, 0.191, 3.236], [2.441, 8.872, 5.356], [3.864, 1.486, 7.219], [7.139, 4.923, 0.195], [1.973, 2.826, 2.373], [0.574, 6.977, 6.149], [7.186, 9.383, 4.252], [5.935, 5.349, 7.343], [2.912, 3.967, 7.129], [7.815, 6.911, 3.302], [9.668, 2.206, 4.062], [6.067, 8.689, 1.712], [2.909, 5.544, 1.977], [7.582, 1.997, 5.128], [5.055, 0.368, 9.692], [6.403, 7.549, 8.96], [8.169, 7.632, 0.874], [8.968, 1.358, 7.199], [1.875, 4.438, 9.676]], "Si": [[3.058, 7.506, 9.06], [9.802, 9.89, 7.057], [3.884, 6.806, 2.04], [7.45, 1.694, 6.762], [6.611, 5.747, 3.306], [4.762, 9.338, 1.031], [6.104, 4.659, 5.837], [8.662, 1.151, 0.898], [6.073, 9.295, 5.5], [8.184, 4.175, 1.356], [0.147, 7.154, 7.699], [3.596, 2.846, 6.224]]}}, "structure_relaxed_by_dft": {"cubic_cell_side_angstrom": 9.914, "positions_angstrom": {"Al": [[3.329, 4.522, 8.665], [1.337, 0.789, 9.34], [8.654, 0.731, 4.241], [3.031, 9.711, 6.779], [7.904, 8.612, 9.209], [9.48, 5.955, 3.053], [3.395, 9.337, 3.875], [1.724, 4.298, 1.487], [8.546, 3.576, 4.439], [1.301, 3.039, 4.03], [6.639, 6.805, 0.625], [5.316, 7.148, 7.617], [4.265, 1.727, 9.002], [0.52, 5.589, 9.544], [0.615, 9.174, 2.295], [0.871, 8.162, 4.99], [6.339, 4.144, 8.669], [2.452, 1.119, 1.768], [7.591, 8.658, 2.533]], "N": [[1.432, 7.081, 8.893], [1.453, 0.222, 7.629], [3.799, 7.873, 0.663], [9.084, 8.543, 7.85], [8.863, 0.152, 2.372], [9.785, 5.007, 1.331], [7.676, 4.494, 2.944]], "O": [[2.621, 2.509, 5.02], [4.028, 0.317, 2.21], [7.909, 2.62, 1.161], [5.109, 3.365, 5.763], [7.7, 4.499, 5.652], [9.254, 5.813, 8.301], [3.784, 8.41, 7.85], [6.944, 2.802, 7.805], [0.446, 7.616, 3.281], [5.894, 7.845, 6.137], [5.548, 6.145, 2.01], [9.695, 9.585, 5.373], [4.618, 9.909, 5.056], [1.481, 9.608, 0.842], [2.775, 1.689, 0.027], [5.64, 5.582, 4.569], [7.776, 0.306, 9.807], [3.754, 7.696, 3.331], [6.581, 0.34, 6.753], [4.0, 6.154, 8.651], [0.086, 1.722, 0.191], [0.281, 4.617, 4.064], [4.732, 3.482, 9.167], [1.816, 0.175, 3.24], [2.436, 8.833, 5.349], [3.861, 1.494, 7.227], [7.136, 4.958, 0.209], [1.974, 2.816, 2.374], [0.553, 6.957, 6.154], [7.161, 9.416, 4.248], [5.931, 5.346, 7.333], [2.937, 3.991, 7.106], [7.769, 6.954, 3.303], [9.689, 2.211, 4.063], [6.056, 8.639, 1.677], [2.872, 5.541, 1.968], [7.62, 2.011, 5.15], [5.036, 0.348, 9.68], [6.407, 7.558, 8.967], [8.181, 7.666, 0.874], [8.969, 1.34, 7.245], [1.888, 4.409, 9.654]], "Si": [[3.044, 7.492, 9.045], [9.805, 9.879, 7.065], [3.853, 6.804, 2.035], [7.467, 1.698, 6.774], [6.606, 5.761, 3.307], [4.739, 9.322, 1.025], [6.123, 4.647, 5.836], [8.658, 1.178, 0.888], [6.064, 9.313, 5.509], [8.195, 4.196, 1.344], [0.118, 7.129, 7.695], [3.618, 2.849, 6.224]]}}, "run_times": ["a learned potential's quench at 7 K/ps in LAMMPS, 4 melts to a run, 4 runs (398 to 403 atoms): 4,124 to 4,232 s each on 4 vCPUs (AMD EPYC).", "a learned potential's quench of 6 small cells in LAMMPS (80 atoms): 254 s on 4 vCPUs (AMD EPYC).", "r²SCAN relaxation, 6 runs (78 to 80 atoms): 12 to 102 s each on 16 vCPUs (AMD EPYC, Intel Xeon).", "r²SCAN single point, 6 runs (78 to 80 atoms): 4 to 14 s each on 16 vCPUs (AMD EPYC, Intel Xeon).", "HSE06 single point, 6 runs (78 to 80 atoms): 18 to 33 s each on 16 vCPUs (AMD EPYC, Intel Xeon)."]}